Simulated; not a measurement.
{"title": "Ordered monolayers of R–NH₂ (R = phenyl) on bare Rh(111)", "method": "Plane-wave PAW DFT in VASP 6.6.1, at 0 K with no vibrations. rev-vdW-DF2 relaxed the structures, and r²SCAN+rVV10, optB88-vdW and BEEF-vdW are single points on those. The three vdW-DFs use VASP's recommended PAW datasets at 500 eV, and r²SCAN+rVV10 harder ones at 600 eV. The single points have real-space projectors, a dipole correction and on a metal a finer mesh of k-points than the relaxations. Smearing is Gaussian, of 0.15 eV on a metal and otherwise 0.03, and energies are extrapolated to none. At each density, rigid molecules with extended chains were packed from random starts, the learned potential PET-MAD-S with D3 relaxed and varied the best of those, and DFT relaxed the lowest few. The free molecule is the lowest of up to four conformers, with its chain extended. Further searches started with a ring lying flat on the face, and at each density also with an upright molecule beside it. That one was free to leave the face.", "known_errors": "This kind of calculation missed our marks against measured monolayers, each of which was compared at its measured density, or else at the one with the lowest energy per molecule. For 33 layers the change of work function was off by 0.5 to 0.6 eV (69 to 87%, by the functional), mostly too negative, which is about as poor as guessing one value. Only 8 of those were measured from a clean face, and there rev-vdW-DF2 was off by 0.4 eV (56%). The tilts of 22 were off by 23° (109%), mostly too large. The thicknesses of 13 were off by 18%, and the densities of 18 by 19%, both mostly too small. The energies are unchecked. A second, harder search of 55 random layers found a packing over 0.1 eV lower for 3 of them, by up to 0.3 eV (16%). It moved their changes of work function, which depend strongly on the packing, by about 0.14 eV (12%) on average, and by up to 1.6 eV. Finer k-points moved 16 layers' energies by at most 0.02 eV (0.3% on average). The layer is a perfect crystal with at most three molecules in its cell, on a flat face. So small a cell can space the heads unevenly, which overstates a layer's crowding. A real layer has disordered chains, domains and pinholes, and may rebuild the face, as thiolates do on Cu, Ag and Au by binding adatoms. The search started from the stated form of the head, with acidic protons free to move, so another form may be lower. No barrier to forming the layer, or to its falling apart, was calculated. The energies leave out the entropy that a gas loses on binding, and any solvent, so they don't by themselves say which density forms. ", "face": {"name": "bare Rh(111)", "made": "The slab was cut from the bulk crystal, with 4 atomic layers. The lowest 2 are held at the bulk's places. It keeps the lattice constants of r²SCAN+rVV10, and was relaxed again in each layer's own cell.", "caveat": "In r²SCAN+rVV10 this slab is slightly lower with weak magnetic moments, which are probably an artefact of the functional."}, "molecule": {"formula": "C₆H₇N", "smiles": "Nc1ccccc1", "R": "phenyl"}, "equation": "R–NH₂ → RNH₂*", "notation": "* marks what is on the face, and a negative energy is downhill from the clean face and the gas. A tilt is from the face's normal, and the thickness runs from the clean face's highest atom to each molecule's highest, both other than H, and is averaged over the cell's molecules. The change of work function is that of the vacuum level over the face, against that under the slab.", "layers": [{"molecules_per_nm²": 4.6, "area_per_molecule_Å²": 21.7, "molecules_in_the_cell": 2, "k_points": "7×7", "energy_of_the_equation_per_molecule_eV": {"rev-vdW-DF2": -1.57, "r²SCAN+rVV10": -1.79, "optB88-vdW": -1.55, "BEEF-vdW": -0.83}, "energy_per_area_in_rev-vdW-DF2_eV_per_nm²": -7.2, "work_function_of_the_clean_slab_eV": {"rev-vdW-DF2": 5.46, "r²SCAN+rVV10": 5.25, "optB88-vdW": 5.45, "BEEF-vdW": 5.36}, "tilt_of_each_tail_degrees": [87, 100], "thickness_Å": 3.9, "each_molecule's_bonds_to_the_face_Å": ["C–Rh 2.13, C–Rh 2.14, C–Rh 2.16, C–Rh 2.18, N–Rh 2.18, C–Rh 2.18, C–Rh 2.19", "none"], "packings_relaxed_with_the_potential": 80, "doubts": ["Some of these results are doubtful; see the notes after them."], "notes_on_the_results": {"doubts": ["Not every molecule has a bond to the face, going by distances.", "A ring has leant over, and binds the metal through its own carbons, so its values are unlike an upright layer's, which in BEEF-vdW is often the lower."]}}, {"molecules_per_nm²": 4.02, "area_per_molecule_Å²": 24.9, "molecules_in_the_cell": 2, "k_points": "6×6", "energy_of_the_equation_per_molecule_eV": {"rev-vdW-DF2": -1.62, "r²SCAN+rVV10": -1.86, "optB88-vdW": -1.58, "BEEF-vdW": -0.8}, "energy_per_area_in_rev-vdW-DF2_eV_per_nm²": -6.5, "work_function_of_the_clean_slab_eV": {"rev-vdW-DF2": 5.45, "r²SCAN+rVV10": 5.24, "optB88-vdW": 5.45, "BEEF-vdW": 5.36}, "tilt_of_each_tail_degrees": [87, 44], "thickness_Å": 4.3, "each_molecule's_bonds_to_the_face_Å": ["C–Rh 2.14, C–Rh 2.15, C–Rh 2.15, N–Rh 2.18, C–Rh 2.18, C–Rh 2.20, C–Rh 2.20", "none"], "packings_relaxed_with_the_potential": 80, "DFT's_other_packings_above_it_eV_per_molecule": [0.46], "doubts": ["Some of these results are doubtful; see the notes after them."], "notes_on_the_results": {"doubts": ["Not every molecule has a bond to the face, going by distances.", "A ring has leant over, and binds the metal through its own carbons, so its values are unlike an upright layer's, which in BEEF-vdW is often the lower."]}}, {"molecules_per_nm²": 3.22, "area_per_molecule_Å²": 31.1, "molecules_in_the_cell": 2, "k_points": "5×6", "energy_of_the_equation_per_molecule_eV": {"rev-vdW-DF2": -1.73, "r²SCAN+rVV10": -2.02, "optB88-vdW": -1.68, "BEEF-vdW": -0.82}, "energy_per_area_in_rev-vdW-DF2_eV_per_nm²": -5.6, "work_function_of_the_clean_slab_eV": {"rev-vdW-DF2": 5.46, "r²SCAN+rVV10": 5.25, "optB88-vdW": 5.47, "BEEF-vdW": 5.37}, "tilt_of_each_tail_degrees": [87, 40], "thickness_Å": 3.9, "each_molecule's_bonds_to_the_face_Å": ["C–Rh 2.14, C–Rh 2.15, C–Rh 2.16, C–Rh 2.17, C–Rh 2.17, N–Rh 2.18, C–Rh 2.18", "N–Rh 2.35"], "packings_relaxed_with_the_potential": 52, "doubts": ["Some of these results are doubtful; see the notes after them."], "notes_on_the_results": {"doubts": ["A ring has leant over, and binds the metal through its own carbons, so its values are unlike an upright layer's, which in BEEF-vdW is often the lower."]}}], "between_the_densities": {"molecules_per_nm²_with_the_lowest_energy_per_molecule": {"rev-vdW-DF2": 3.22, "r²SCAN+rVV10": 3.22, "optB88-vdW": 3.22, "BEEF-vdW": 4.6}, "one_density_is_within_0.05_eV_of_the_lowest_in_every_method": true, "energy_of_each_added_molecule_eV": {"from 3.22 to 4.02 per nm²": {"rev-vdW-DF2": -1.1, "r²SCAN+rVV10": -1.2, "optB88-vdW": -1.2, "BEEF-vdW": -0.7}, "from 4.02 to 4.60 per nm²": {"rev-vdW-DF2": -1.2, "r²SCAN+rVV10": -1.3, "optB88-vdW": -1.3, "BEEF-vdW": -1.0}}, "note": "An added molecule's energy is a small difference between two layers, which magnifies their errors several times."}, "structure_of_one_layer": {"molecules_per_nm²": 3.22, "cell_Å": [[0.0, -9.279, 0.0], [6.696, -2.32, 0.0], [0.0, 0.0, 30.0]], "atoms_Å": ["Rh 1.34 -0.77 1.00 held", "Rh 2.68 -1.55 3.19 held", "Rh 4.03 -2.33 5.36", "Rh 5.38 -3.06 7.72", "Rh 5.36 -3.09 1.00 held", "Rh 0.00 -1.55 3.19 held", "Rh 1.34 -2.31 5.36", "Rh 2.69 -3.10 7.51", "Rh 0.00 -7.73 1.00 held", "Rh 1.34 -8.51 3.19 held", "Rh 2.67 -9.28 5.36", "Rh 4.02 -10.06 7.49", "Rh 4.02 -10.05 1.00 held", "Rh 5.36 -10.83 3.19 held", "Rh 0.00 -0.00 5.37", "Rh 1.37 -0.83 7.68", "Rh 1.34 -5.41 1.00 held", "Rh 2.68 -6.19 3.19 held", "Rh 4.00 -6.96 5.37", "Rh 5.33 -7.71 7.48", "Rh 5.36 -7.73 1.00 held", "Rh 0.00 -6.19 3.19 held", "Rh 1.34 -6.97 5.36", "Rh 2.69 -7.75 7.59", "Rh 2.68 -7.73 1.00 held", "Rh 4.02 -8.51 3.19 held", "Rh 5.36 -9.28 5.34", "Rh -0.03 -7.70 7.60", "Rh 0.00 -3.09 1.00 held", "Rh 1.34 -3.87 3.19 held", "Rh 2.67 -4.65 5.40", "Rh 4.00 -5.40 7.61", "Rh 4.02 -5.41 1.00 held", "Rh 5.36 -6.19 3.19 held", "Rh -0.00 -4.64 5.36", "Rh 1.32 -5.39 7.61", "Rh 2.68 -3.09 1.00 held", "Rh 4.02 -3.87 3.19 held", "Rh 5.35 -4.62 5.38", "Rh 0.00 -3.11 7.49", "N 7.61 -8.25 9.68", "C 7.48 -9.68 9.58", "C 8.75 -10.42 9.60", "C 8.62 -11.87 9.70", "C 7.35 -12.53 9.73", "C 6.08 -11.79 9.71", "C 6.20 -10.32 9.67", "H 6.73 -7.79 9.94", "H 8.37 -7.95 10.31", "H 9.55 -9.96 10.20", "H 9.51 -12.42 10.05", "H 7.32 -13.56 10.10", "H 5.31 -12.15 10.41", "H 5.34 -9.73 10.02", "N 4.42 -5.41 9.92", "C 3.64 -5.01 11.03", "C 2.99 -3.76 11.04", "C 2.19 -3.40 12.12", "C 2.00 -4.27 13.19", "C 2.63 -5.52 13.19", "C 3.45 -5.89 12.12", "H 5.11 -4.71 9.62", "H 4.86 -6.33 10.02", "H 3.10 -3.12 10.15", "H 1.71 -2.42 12.11", "H 1.36 -3.98 14.03", "H 2.49 -6.20 14.02", "H 3.96 -6.85 12.13"]}, "run_times": ["rev-vdW-DF2 relaxation of a molecule in VASP, with the learned potential PET-MAD-S choosing the steps (14 atoms): 173 s on 32 vCPUs (AMD EPYC).", "single points of a molecule in VASP, in rev-vdW-DF2, optB88-vdW, BEEF-vdW (14 atoms): 214 s on 32 vCPUs (AMD EPYC).", "single points of a molecule in VASP, in r²SCAN+rVV10 (14 atoms): 139 s on 32 vCPUs (AMD EPYC).", "search over packings with the learned potential PET-MAD-S and D3, 7 runs (56 to 68 atoms): 227 to 516 s each on 32 vCPUs (AMD EPYC, Intel Xeon).", "rev-vdW-DF2 relaxation in VASP, with the learned potential PET-MAD-S choosing the steps, 10 runs (56 to 68 atoms): 1,066 to 4,480 s each on 32 vCPUs (AMD EPYC, Intel Xeon).", "rev-vdW-DF2 relaxation in VASP, with the learned potential PET-MAD-S choosing the steps, 13 runs (20 to 40 atoms): 1,111 to 5,909 s each on 16 vCPUs (AMD EPYC, Intel Xeon).", "single points in VASP, in rev-vdW-DF2, optB88-vdW, BEEF-vdW, 3 runs (56 to 68 atoms): 2,690 to 4,752 s each on 32 vCPUs (AMD EPYC, Intel Xeon).", "single points in VASP, in r²SCAN+rVV10, 6 runs (28 to 68 atoms): 3,572 to 7,738 s each on 32 vCPUs (AMD EPYC, Intel Xeon).", "single points in VASP, in rev-vdW-DF2, with spin, 3 runs (56 to 68 atoms): 715 to 1,420 s each on 32 vCPUs (AMD EPYC, Intel Xeon).", "single points in VASP, in rev-vdW-DF2, optB88-vdW, BEEF-vdW, 3 runs (28 to 40 atoms): 4,200 to 5,861 s each on 16 vCPUs (AMD EPYC).", "search over packings with the learned potential PET-MAD-S and D3, 2 runs (34 atoms): 197 to 217 s each on 16 vCPUs (AMD EPYC)."]}